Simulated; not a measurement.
{"formula": "Ra3CaPb2O6", "space_group": "P-3m1", "property": "orbital make-up of the electronic states", "method": {"name": "r²SCAN, with Löwdin's projections of the states", "program": "our DFT code", "known_error": "In our tests on 61 crystals, our DFT code and VASP agreed within 0.05 eV on a centre and 1 point on a share nine times in ten, but another choice of orbitals often changes a share by 10 to 60% of itself, and typically moves a centre by 0.1 eV, or by 0.3 for an early metal's d and 0.7 for a metal's p."}, "notes": ["Our DFT code projects the states on free atoms' orbitals, made orthogonal by Löwdin's method, and our own script averages over energy, so counts and shares are approximate.", "A shell's centre is the mean energy of the middle 80% of its filled states, over all its element's atoms, and its marks are the means around their 10% and 90% points. Its count includes its share of the bonds, so a formally empty shell has one too.", "What a shell has below the lowest energy that is counted, as in the 2s bands of N, O and F, is left out, so its count can be short.", "Energies are from the valence-band top, and states are counted down to −12 eV, or −17 for Pb 6s. A shell may have gaps between its marks, so its centre is a mean and needn't be a level. Weight in a distant band can pull a mark far out, and the centre too.", "The shares of the highest filled and the lowest empty state are means over any states that are degenerate with them. Those within 0.3 eV can differ, since a flatter band nearby can outweigh that state.", "The rest of the states lies in shells that aren't named, such as most elements' outer s, or in no orbital, as between the atoms. Most metals' empty p shells aren't projected on, so their neighbours' counts and shares take in part of that weight.", "The empty d shells of Ra and Ca are projected on for the shares, and not for the counts.", "The d shells of Ra and Ca are wide enough to take in part of the neighbours' states, so their weight in the filled states can be too high.", "These states are calculated without spin–orbit coupling, which would split Pb 6p.", "The remaining notes are on the crystal's structure and ground state.", "Nearly all the compounds of Ra from which the hull is built are copies of like elements' compounds, so a missing competing phase is likelier than usual.", "The gap in r²SCAN is typically 20 to 30% too narrow, by our tests."], "values": {"filled_shells": {"Pb 6s": {"electrons_per_atom": 1.5, "centre_eV": -6.1, "lower_mark_eV": -7.0, "upper_mark_eV": -0.8}, "Pb 6p": {"electrons_per_atom": 1.5, "centre_eV": -2.03, "lower_mark_eV": -5.1, "upper_mark_eV": -0.5}, "O 2p": {"electrons_per_atom": 5.2, "centre_eV": -1.32, "lower_mark_eV": -3.1, "upper_mark_eV": -0.4}}, "shares_within_0.3_eV_of_the_valence_band_top_percent": {"O 2p": 71, "Pb 6p": 10, "Pb 6s": 7, "Ra 6d": 5, "Ca 3d": 1, "the rest": 5}, "shares_within_0.3_eV_of_the_conduction_band_bottom_percent": {"Pb 6p": 34, "Ra 6d": 27, "O 2p": 20, "Ca 3d": 1, "Pb 6s": 1, "the rest": 18}, "shares_of_the_highest_filled_state_percent": {"O 2p": 67, "Pb 6p": 14, "Pb 6s": 9, "Ra 6d": 6, "the rest": 5}, "shares_of_the_lowest_empty_state_percent": {"Pb 6p": 37, "Ra 6d": 24, "O 2p": 17, "Ca 3d": 1, "the rest": 20}}, "structure": {"cell": {"a": 6.288, "c": 7.229}, "sites": [["Ra", "1a", 0, 0, 0], ["Ra", "2d", "1/3", "2/3", 0.3831], ["Ca", "1b", 0, 0, 0.5], ["Pb", "2d", "1/3", "2/3", 0.8614], ["O", "6i", 0.1707, 0.8293, 0.6938]], "relaxed_in": "r²SCAN", "starting_structure": "a guess, made by putting other elements into another crystal's structure, with its cell estimated from like compounds, by learned potentials and a fit to DFT's volumes"}, "ground_state": {"method": "r²SCAN", "program": "our DFT code", "energy_above_hull_meV_per_atom": 0, "magnetic_order": "none"}, "run_times": {"this_property": ["Our DFT code, r²SCAN single point with density of states, 2 runs (12 atoms, 100 k-points, 800-point k-mesh for the density of states): 18 to 24 s each on 16 vCPUs (Intel Xeon).", "Of these, the runs added for the analysis of the shells (methods run: r²SCAN) used 4.8 vCPU-minutes.", "Of these, the runs added for the analysis of the band edges (methods run: r²SCAN) used 6.4 vCPU-minutes.", "A calculation may also rest on runs that weren't added for it."]}}